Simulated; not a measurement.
{"series": "Reactions with SiH4 in the gas: exchange of ligands, by its Si–H, at a precursor's F", "what_changes": "the precursor, which may be a fragment of one or the product of its earlier exchanges, and may never have been made", "about": "These values are gathered from the members' own records, and the series may have further members that aren't given here. A pair of members is compared in the methods that have both. The methods disagree on it if two put it in opposite orders, each by more than any stated margin, and it's otherwise too close to tell if one is within that margin. Signs are counted likewise. A percentage is null where the mean size is within the margin. Agreement between methods doesn't show that they're right.", "quantities": [{"quantity": "the reaction's enthalpy at 298 K, in kJ/mol", "methods_and_checks": ["Single points in def2-TZVPD in PySCF, on ωB97X-D3(BJ) structures (or in a few cases ωB97X-V's) that the learned potential OrbMol-v2 proposed, with harmonic thermal terms. Each is one reaction of free molecules in the gas, which was listed by rule, and the pair may react faster in another way. Against measurements on small molecules, ωB97M-V missed three of our five marks. Its reaction enthalpies are off by 7 kJ/mol on average (8%) in 27 cases with no transition metal, which passed, and by 20 (24%) in 14 with one, which missed. Its 16 rates of abstraction are off threefold on average, which passed. Its 12 other rates are off twentyfold, and their changes between like cases by 106%, which missed. The worst are its only two of transition metals: Ti(NMe2)4 with NH3 is ten million times too slow, for no known reason, and Fe(CO)4 with H2, which changes spin, 20,000 times too fast. Its 20 activation energies are off by 7 kJ/mol (42%), which missed. In that order CCSD(T), which lacks that Ti case, is off by 6%, 16%, elevenfold, eightfold and 21%. Four more cases have no calculated rate. Nearly all the rates are of silanes and germanes, and none is of Mo, W, Ru, Rh or Ir, nor of an exchange between centres, a silylation, an addition to an oxo or a transfer of O."], "members": [{"member": "AlH2F + SiH4 → AlH3 + SiH3F", "ωB97M-V": 63.9, "PW6B95-D3(BJ)": 65.0, "PBE0-D3(BJ)": 65.4, "r²SCAN-D4": 67.2}, {"member": "AlHF2 + SiH4 → AlH2F + SiH3F", "ωB97M-V": 60.4, "PW6B95-D3(BJ)": 61.4, "PBE0-D3(BJ)": 62.5, "r²SCAN-D4": 64.7}, {"member": "GaH2F + SiH4 → GaH3 + SiH3F", "ωB97M-V": -23.3, "PW6B95-D3(BJ)": -19.8, "PBE0-D3(BJ)": -19.1, "r²SCAN-D4": -18.7}, {"member": "GaHF2 + SiH4 → GaH2F + SiH3F", "ωB97M-V": -37.3, "PW6B95-D3(BJ)": -34.9, "PBE0-D3(BJ)": -32.8, "r²SCAN-D4": -32.5}, {"member": "HfH2F2 + SiH4 → HfH3F + SiH3F", "ωB97M-V": 117.7, "PW6B95-D3(BJ)": 120.0, "PBE0-D3(BJ)": 122.5, "r²SCAN-D4": 126.0}, {"member": "HfH3F + SiH4 → HfH4 + SiH3F", "ωB97M-V": 129.0, "PW6B95-D3(BJ)": 130.6, "PBE0-D3(BJ)": 133.1, "r²SCAN-D4": 137.0}, {"member": "HfHF3 + SiH4 → HfH2F2 + SiH3F", "ωB97M-V": 105.1, "PW6B95-D3(BJ)": 108.0, "PBE0-D3(BJ)": 110.6, "r²SCAN-D4": 114.2}, {"member": "InH2F + SiH4 → InH3 + SiH3F", "note": "Its own record has doubts.", "ωB97M-V": -48.0, "PW6B95-D3(BJ)": -43.8, "PBE0-D3(BJ)": -43.5, "r²SCAN-D4": -41.2}, {"member": "InHF2 + SiH4 → InH2F + SiH3F", "note": "Its own record has doubts.", "ωB97M-V": -70.4, "PW6B95-D3(BJ)": -68.2, "PBE0-D3(BJ)": -66.6, "r²SCAN-D4": -65.2}, {"member": "IrHF5 + SiH4 → IrH2F4 + SiH3F (IrHF5 as a quartet)", "note": "Its own record has doubts.", "ωB97M-V": -281.9, "PW6B95-D3(BJ)": -260.8, "PBE0-D3(BJ)": -247.2, "r²SCAN-D4": -199.2}, {"member": "MoH(O)2F + SiH4 → MoH2(O)2 + SiH3F", "ωB97M-V": 25.8, "PW6B95-D3(BJ)": 28.7, "PBE0-D3(BJ)": 32.4, "r²SCAN-D4": 38.2}, {"member": "MoHF5 + SiH4 → MoH2F4 + SiH3F", "note": "Its own record has doubts.", "ωB97M-V": -77.6, "PW6B95-D3(BJ)": -69.5, "PBE0-D3(BJ)": -64.9, "r²SCAN-D4": -46.2}, {"member": "NbH2F3 + SiH4 → NbH3F2 + SiH3F", "ωB97M-V": -1.3, "PW6B95-D3(BJ)": 4.5, "PBE0-D3(BJ)": 4.6, "r²SCAN-D4": 20.7}, {"member": "NbH3F2 + SiH4 → NbH4F + SiH3F", "ωB97M-V": 105.1, "PW6B95-D3(BJ)": 107.3, "PBE0-D3(BJ)": 111.0, "r²SCAN-D4": 116.1}, {"member": "NbHF4 + SiH4 → NbH2F3 + SiH3F", "ωB97M-V": 48.8, "PW6B95-D3(BJ)": 49.5, "PBE0-D3(BJ)": 53.4, "r²SCAN-D4": 60.3}, {"member": "PtH2F4 + SiH4 → PtH3F3 + SiH3F (PtH3F3 as a triplet)", "note": "Its own record has doubts.", "ωB97M-V": 134.7, "PBE0-D3(BJ)": 104.8, "r²SCAN-D4": 61.2}, {"member": "PtHF5 + SiH4 → PtH2F4 + SiH3F (PtHF5 as a triplet)", "note": "Its own record has doubts.", "ωB97M-V": -615.1, "PW6B95-D3(BJ)": -574.8, "PBE0-D3(BJ)": -554.5, "r²SCAN-D4": -472.4}, {"member": "RuH(O)F3 + SiH4 → RuH2(O)F2 + SiH3F", "note": "Its own record has doubts.", "ωB97M-V": -168.0, "PW6B95-D3(BJ)": -158.7, "PBE0-D3(BJ)": -155.6, "r²SCAN-D4": -137.2}, {"member": "RuH2(O)F2 + SiH4 → RuH3(O)F + SiH3F", "note": "Its own record has doubts.", "ωB97M-V": -157.3, "PW6B95-D3(BJ)": -151.9, "PBE0-D3(BJ)": -150.2, "r²SCAN-D4": -138.0}, {"member": "RuH3(O)F + SiH4 → RuH4(O) + SiH3F", "note": "Its own record has doubts.", "ωB97M-V": -143.9, "PW6B95-D3(BJ)": -138.1, "PBE0-D3(BJ)": -138.3, "r²SCAN-D4": -132.0}, {"member": "RuH3F2 + SiH4 → RuH4F + SiH3F", "ωB97M-V": -126.0, "PW6B95-D3(BJ)": -122.0, "PBE0-D3(BJ)": -125.9, "r²SCAN-D4": -121.9}, {"member": "SiH2F2 + SiH4 → SiH3F + SiH3F", "ωB97M-V": 27.4, "PW6B95-D3(BJ)": 27.1, "PBE0-D3(BJ)": 27.7, "r²SCAN-D4": 29.3}, {"member": "SiHF3 + SiH4 → SiH2F2 + SiH3F", "ωB97M-V": 35.6, "PW6B95-D3(BJ)": 35.2, "PBE0-D3(BJ)": 36.5, "r²SCAN-D4": 39.1}, {"member": "TaH2F3 + SiH4 → TaH3F2 + SiH3F", "ωB97M-V": 43.9, "PW6B95-D3(BJ)": 47.3, "PBE0-D3(BJ)": 46.2, "r²SCAN-D4": 58.0}, {"member": "TaH3F2 + SiH4 → TaH4F + SiH3F", "ωB97M-V": 106.5, "PW6B95-D3(BJ)": 110.1, "PBE0-D3(BJ)": 113.5, "r²SCAN-D4": 118.7}, {"member": "TaHF4 + SiH4 → TaH2F3 + SiH3F", "ωB97M-V": 61.9, "PW6B95-D3(BJ)": 62.3, "PBE0-D3(BJ)": 64.9, "r²SCAN-D4": 70.6}, {"member": "TiH2F2 + SiH4 → TiH3F + SiH3F", "ωB97M-V": 106.1, "PW6B95-D3(BJ)": 110.4, "PBE0-D3(BJ)": 115.4, "r²SCAN-D4": 120.6}, {"member": "TiH3F + SiH4 → TiH4 + SiH3F", "ωB97M-V": 119.1, "PW6B95-D3(BJ)": 122.7, "PBE0-D3(BJ)": 127.8, "r²SCAN-D4": 132.7}, {"member": "TiHF3 + SiH4 → TiH2F2 + SiH3F", "ωB97M-V": 88.8, "PW6B95-D3(BJ)": 94.0, "PBE0-D3(BJ)": 99.7, "r²SCAN-D4": 106.7}, {"member": "WH(O)F3 + SiH4 → WH2(O)F2 + SiH3F", "note": "Its own record has doubts.", "ωB97M-V": -9.7, "PW6B95-D3(BJ)": -6.0, "PBE0-D3(BJ)": -3.9, "r²SCAN-D4": 8.5}, {"member": "WH2(O)F2 + SiH4 → WH3(O)F + SiH3F", "ωB97M-V": -33.5, "PW6B95-D3(BJ)": -30.6, "PBE0-D3(BJ)": -29.7, "r²SCAN-D4": -19.6}, {"member": "WH2F4 + SiH4 → WH3F3 + SiH3F", "note": "Its own record has doubts.", "ωB97M-V": -42.6, "PW6B95-D3(BJ)": -34.6, "PBE0-D3(BJ)": -33.1, "r²SCAN-D4": -17.4}, {"member": "WH3(O)F + SiH4 → WH4(O) + SiH3F", "ωB97M-V": 72.9, "PW6B95-D3(BJ)": 75.0, "PBE0-D3(BJ)": 77.5, "r²SCAN-D4": 82.5}, {"member": "WH3F3 + SiH4 → WH4F2 + SiH3F", "ωB97M-V": -0.5, "PW6B95-D3(BJ)": -2.9, "PBE0-D3(BJ)": -3.1, "r²SCAN-D4": 7.3}, {"member": "WHF5 + SiH4 → WH2F4 + SiH3F", "ωB97M-V": -35.9, "PW6B95-D3(BJ)": -34.1, "PBE0-D3(BJ)": -31.9, "r²SCAN-D4": -18.0}, {"member": "ZrH2F2 + SiH4 → ZrH3F + SiH3F", "ωB97M-V": 116.8, "PW6B95-D3(BJ)": 118.7, "PBE0-D3(BJ)": 121.7, "r²SCAN-D4": 125.0}, {"member": "ZrH3F + SiH4 → ZrH4 + SiH3F", "ωB97M-V": 125.9, "PW6B95-D3(BJ)": 127.0, "PBE0-D3(BJ)": 130.2, "r²SCAN-D4": 134.1}, {"member": "ZrHF3 + SiH4 → ZrH2F2 + SiH3F", "ωB97M-V": 106.7, "PW6B95-D3(BJ)": 109.3, "PBE0-D3(BJ)": 112.4, "r²SCAN-D4": 115.9}], "agreement": {"margin": 4.0, "all methods": {"on_each_member's_sign": {"agree": 35, "disagree": 1, "too_close_to_tell": 2}, "on_each_pair's_order": {"agree": 652, "disagree": 16, "too_close_to_tell": 35}}, "PBE0-D3(BJ) against ωB97M-V": {"on_each_member's_sign": {"agree": 35, "disagree": 0, "too_close_to_tell": 3}, "on_each_pair's_order": {"agree": 665, "disagree": 10, "too_close_to_tell": 28}, "mean_difference": 6.41, "mean_absolute_difference_as_percent_of_the_mean_size": 8.4, "mean_absolute_difference_in_changes_between_members_as_percent_of_their_mean_size": 6.8}, "r²SCAN-D4 against ωB97M-V": {"on_each_member's_sign": {"agree": 35, "disagree": 1, "too_close_to_tell": 2}, "on_each_pair's_order": {"agree": 652, "disagree": 16, "too_close_to_tell": 35}, "mean_difference": 14.9, "mean_absolute_difference_as_percent_of_the_mean_size": 19.4, "mean_absolute_difference_in_changes_between_members_as_percent_of_their_mean_size": 15.7}, "PW6B95-D3(BJ) against ωB97M-V": {"on_each_member's_sign": {"agree": 35, "disagree": 0, "too_close_to_tell": 2}, "on_each_pair's_order": {"agree": 638, "disagree": 0, "too_close_to_tell": 28}, "mean_difference": 4.55, "mean_absolute_difference_as_percent_of_the_mean_size": 4.9, "mean_absolute_difference_in_changes_between_members_as_percent_of_their_mean_size": 3.9}}}, {"quantity": "the enthalpy of the fastest path's highest saddle over the free reactants at 298 K, in kJ/mol", "methods_and_checks": ["Single points in def2-TZVPD in PySCF, on ωB97X-D3(BJ) structures (or in a few cases ωB97X-V's) that the learned potential OrbMol-v2 proposed, with harmonic thermal terms. Each is one reaction of free molecules in the gas, which was listed by rule, and the pair may react faster in another way. Against measurements on small molecules, ωB97M-V missed three of our five marks. Its reaction enthalpies are off by 7 kJ/mol on average (8%) in 27 cases with no transition metal, which passed, and by 20 (24%) in 14 with one, which missed. Its 16 rates of abstraction are off threefold on average, which passed. Its 12 other rates are off twentyfold, and their changes between like cases by 106%, which missed. The worst are its only two of transition metals: Ti(NMe2)4 with NH3 is ten million times too slow, for no known reason, and Fe(CO)4 with H2, which changes spin, 20,000 times too fast. Its 20 activation energies are off by 7 kJ/mol (42%), which missed. In that order CCSD(T), which lacks that Ti case, is off by 6%, 16%, elevenfold, eightfold and 21%. Four more cases have no calculated rate. Nearly all the rates are of silanes and germanes, and none is of Mo, W, Ru, Rh or Ir, nor of an exchange between centres, a silylation, an addition to an oxo or a transfer of O."], "members": [{"member": "AlH2F + SiH4 → AlH3 + SiH3F", "ωB97M-V": 50.4, "PW6B95-D3(BJ)": 44.4, "PBE0-D3(BJ)": 44.2, "r²SCAN-D4": 42.0}, {"member": "AlHF2 + SiH4 → AlH2F + SiH3F", "ωB97M-V": 48.4, "PW6B95-D3(BJ)": 42.8, "PBE0-D3(BJ)": 42.8, "r²SCAN-D4": 40.5}, {"member": "GaH2F + SiH4 → GaH3 + SiH3F", "ωB97M-V": 20.2, "PW6B95-D3(BJ)": 16.6, "PBE0-D3(BJ)": 15.8, "r²SCAN-D4": 11.1}, {"member": "GaHF2 + SiH4 → GaH2F + SiH3F", "ωB97M-V": 20.1, "PW6B95-D3(BJ)": 16.8, "PBE0-D3(BJ)": 16.5, "r²SCAN-D4": 11.6}, {"member": "HfH2F2 + SiH4 → HfH3F + SiH3F", "ωB97M-V": 99.8, "PW6B95-D3(BJ)": 91.4, "PBE0-D3(BJ)": 95.3, "r²SCAN-D4": 94.1}, {"member": "HfH3F + SiH4 → HfH4 + SiH3F", "ωB97M-V": 103.2, "PW6B95-D3(BJ)": 98.8, "PBE0-D3(BJ)": 99.9, "r²SCAN-D4": 100.3}, {"member": "HfHF3 + SiH4 → HfH2F2 + SiH3F", "ωB97M-V": 94.9, "PW6B95-D3(BJ)": 87.5, "PBE0-D3(BJ)": 91.7, "r²SCAN-D4": 90.2}, {"member": "InH2F + SiH4 → InH3 + SiH3F", "note": "Its own record has doubts.", "ωB97M-V": 2.0, "PW6B95-D3(BJ)": -0.9, "PBE0-D3(BJ)": -1.2, "r²SCAN-D4": -4.6}, {"member": "InHF2 + SiH4 → InH2F + SiH3F", "note": "Its own record has doubts.", "ωB97M-V": 0.4, "PW6B95-D3(BJ)": -2.6, "PBE0-D3(BJ)": -2.5, "r²SCAN-D4": -5.9}, {"member": "MoH(O)2F + SiH4 → MoH2(O)2 + SiH3F", "ωB97M-V": 60.8, "PW6B95-D3(BJ)": 56.5, "PBE0-D3(BJ)": 56.9, "r²SCAN-D4": 60.1}, {"member": "MoHF5 + SiH4 → MoH2F4 + SiH3F", "note": "Its own record has doubts.", "ωB97M-V": 56.2, "PW6B95-D3(BJ)": 51.2, "PBE0-D3(BJ)": 55.6, "r²SCAN-D4": 53.1}, {"member": "NbH2F3 + SiH4 → NbH3F2 + SiH3F", "ωB97M-V": 34.5, "PW6B95-D3(BJ)": 30.9, "PBE0-D3(BJ)": 33.3, "r²SCAN-D4": 41.1}, {"member": "NbH3F2 + SiH4 → NbH4F + SiH3F", "ωB97M-V": 86.7, "PW6B95-D3(BJ)": 75.2, "PBE0-D3(BJ)": 81.2, "r²SCAN-D4": 84.2}, {"member": "NbHF4 + SiH4 → NbH2F3 + SiH3F", "ωB97M-V": 72.4, "PW6B95-D3(BJ)": 68.1, "PBE0-D3(BJ)": 70.0, "r²SCAN-D4": 70.3}, {"member": "RuH(O)F3 + SiH4 → RuH2(O)F2 + SiH3F", "note": "Its own record has doubts.", "ωB97M-V": 49.5, "PW6B95-D3(BJ)": 44.9, "PBE0-D3(BJ)": 50.1, "r²SCAN-D4": 45.6}, {"member": "RuH2(O)F2 + SiH4 → RuH3(O)F + SiH3F", "note": "Its own record has doubts.", "ωB97M-V": 30.7, "PW6B95-D3(BJ)": 20.4, "PBE0-D3(BJ)": 23.8, "r²SCAN-D4": 16.9}, {"member": "RuH3(O)F + SiH4 → RuH4(O) + SiH3F", "note": "Its own record has doubts.", "ωB97M-V": 17.0, "PW6B95-D3(BJ)": 7.1, "PBE0-D3(BJ)": 9.0, "r²SCAN-D4": 8.0}, {"member": "SiH2F2 + SiH4 → SiH3F + SiH3F", "ωB97M-V": 161.9, "PW6B95-D3(BJ)": 154.3, "PBE0-D3(BJ)": 155.1, "r²SCAN-D4": 157.1}, {"member": "SiHF3 + SiH4 → SiH2F2 + SiH3F", "ωB97M-V": 172.7, "PW6B95-D3(BJ)": 165.9, "PBE0-D3(BJ)": 167.0, "r²SCAN-D4": 167.5}, {"member": "TaH2F3 + SiH4 → TaH3F2 + SiH3F", "ωB97M-V": 55.5, "PW6B95-D3(BJ)": 52.5, "PBE0-D3(BJ)": 53.8, "r²SCAN-D4": 58.5}, {"member": "TaH3F2 + SiH4 → TaH4F + SiH3F", "ωB97M-V": 94.6, "PW6B95-D3(BJ)": 83.8, "PBE0-D3(BJ)": 89.5, "r²SCAN-D4": 92.0}, {"member": "TaHF4 + SiH4 → TaH2F3 + SiH3F", "ωB97M-V": 78.8, "PW6B95-D3(BJ)": 75.0, "PBE0-D3(BJ)": 77.6, "r²SCAN-D4": 77.4}, {"member": "TiH2F2 + SiH4 → TiH3F + SiH3F", "ωB97M-V": 82.9, "PW6B95-D3(BJ)": 78.9, "PBE0-D3(BJ)": 78.7, "r²SCAN-D4": 84.2}, {"member": "TiH3F + SiH4 → TiH4 + SiH3F", "ωB97M-V": 94.5, "PW6B95-D3(BJ)": 89.4, "PBE0-D3(BJ)": 89.4, "r²SCAN-D4": 91.8}, {"member": "TiHF3 + SiH4 → TiH2F2 + SiH3F", "ωB97M-V": 86.6, "PW6B95-D3(BJ)": 81.1, "PBE0-D3(BJ)": 82.0, "r²SCAN-D4": 83.1}, {"member": "WH(O)F3 + SiH4 → WH2(O)F2 + SiH3F", "note": "Its own record has doubts.", "ωB97M-V": 68.7, "PW6B95-D3(BJ)": 63.4, "PBE0-D3(BJ)": 67.3, "r²SCAN-D4": 70.6}, {"member": "WH2(O)F2 + SiH4 → WH3(O)F + SiH3F", "ωB97M-V": 38.8, "PW6B95-D3(BJ)": 32.6, "PBE0-D3(BJ)": 32.6, "r²SCAN-D4": 35.6}, {"member": "WH2F4 + SiH4 → WH3F3 + SiH3F", "note": "Its own record has doubts.", "ωB97M-V": 12.0, "PW6B95-D3(BJ)": 15.7, "PBE0-D3(BJ)": 16.0, "r²SCAN-D4": 21.1}, {"member": "WH3(O)F + SiH4 → WH4(O) + SiH3F", "ωB97M-V": 50.8, "PW6B95-D3(BJ)": 47.0, "PBE0-D3(BJ)": 47.2, "r²SCAN-D4": 49.1}, {"member": "WH3F3 + SiH4 → WH4F2 + SiH3F", "ωB97M-V": 32.1, "PW6B95-D3(BJ)": 34.3, "PBE0-D3(BJ)": 35.6, "r²SCAN-D4": 35.1}, {"member": "WHF5 + SiH4 → WH2F4 + SiH3F", "ωB97M-V": 23.8, "PW6B95-D3(BJ)": 18.5, "PBE0-D3(BJ)": 20.5, "r²SCAN-D4": 24.8}, {"member": "ZrH2F2 + SiH4 → ZrH3F + SiH3F", "ωB97M-V": 98.2, "PW6B95-D3(BJ)": 89.0, "PBE0-D3(BJ)": 92.8, "r²SCAN-D4": 92.2}, {"member": "ZrHF3 + SiH4 → ZrH2F2 + SiH3F", "ωB97M-V": 94.5, "PW6B95-D3(BJ)": 86.4, "PBE0-D3(BJ)": 90.6, "r²SCAN-D4": 89.2}], "agreement": {"margin": 4.0, "all methods": {"on_each_member's_sign": {"agree": 31, "disagree": 0, "too_close_to_tell": 2}, "on_each_pair's_order": {"agree": 474, "disagree": 6, "too_close_to_tell": 48}}, "PW6B95-D3(BJ) against ωB97M-V": {"on_each_member's_sign": {"agree": 31, "disagree": 0, "too_close_to_tell": 2}, "on_each_pair's_order": {"agree": 481, "disagree": 1, "too_close_to_tell": 46}, "mean_difference": -5.35, "mean_absolute_difference_as_percent_of_the_mean_size": 9.0, "mean_absolute_difference_in_changes_between_members_as_percent_of_their_mean_size": 7.6}, "PBE0-D3(BJ) against ωB97M-V": {"on_each_member's_sign": {"agree": 31, "disagree": 0, "too_close_to_tell": 2}, "on_each_pair's_order": {"agree": 484, "disagree": 1, "too_close_to_tell": 43}, "mean_difference": -3.5, "mean_absolute_difference_as_percent_of_the_mean_size": 6.3, "mean_absolute_difference_in_changes_between_members_as_percent_of_their_mean_size": 6.4}, "r²SCAN-D4 against ωB97M-V": {"on_each_member's_sign": {"agree": 31, "disagree": 0, "too_close_to_tell": 2}, "on_each_pair's_order": {"agree": 481, "disagree": 6, "too_close_to_tell": 41}, "mean_difference": -3.2, "mean_absolute_difference_as_percent_of_the_mean_size": 7.5, "mean_absolute_difference_in_changes_between_members_as_percent_of_their_mean_size": 11.5}}}]}